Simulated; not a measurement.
{"property": "nucleation of a metal on a surface: a small cluster, flat against heaped", "metal": "In", "atoms": 3, "substrate": "bare ZrN(100)", "series": ["In clusters on bare ZrN(100), by the number of atoms", "Clusters of 3 atoms on bare ZrN(100), by the metal", "Clusters of 3 In atoms, by the substrate"], "slab": "The slab was cut from the bulk crystal, with 4 atomic layers. The lowest 2 are held at the bulk's places. Its cell has 104 atoms. ", "method": "Plane-wave PAW DFT, with a dipole correction, a 3×3 k-mesh and 0.15 eV of Gaussian smearing, from which the energies are extrapolated to none. r²SCAN+rVV10 (cutoff 510 eV) chose the structures. RPBE (510 eV) and PBEsol (510 eV) relaxed those again wherever they give a value, with no wider search. All are on r²SCAN+rVV10's lattice. In the DFT code each final energy had a search for lower electronic states with collinear spins, which doesn't try every magnetic order. There is no spin–orbit, zero-point or thermal term, and no vibrations were calculated. The free atom is in each method's lowest state, which needn't be the real atom's.", "search": "The learned potentials PET-MAD-S v1.6.0 and PET-OMat-S v1.0.0 (with D3) and a third one relaxed 370 random, grown and altered starts, and any that split or came within 4.3 Å of its periodic image was dropped. r²SCAN+rVV10 at 450 eV on a 2×2 k-mesh shifted off Γ began to relax 7 of their low structures, and went on with 3, of which 2 had the full settings. A potential also chose some of the relaxations' steps, but every structure here ends on DFT's own forces (at most 0.06 eV/Å, or 0.08 in the other relaxed methods).", "definitions": "A cluster is heaped if an atom sits on top of others, or stands over 1.2 Å above one and clearly further from the slab, so an upright one counts. Any other is called flat, and can be tilted, puckered or even three-dimensional. Either may be a saddle. One under which a bond of the slab has parted counts apart, as reacted. Reactions, alloying and defects weren't searched for. But for their difference, the energies are of the lower of flat and heaped, and a positive binding is a gain.", "known_errors": "This method missed our own marks against measurements. In r²SCAN+rVV10, dimers' binding on metals had a median error of 47% (0.09 eV; always guessing the measured median gives 34%), too strong in 6 of 14, with the right sign in 10 of 11 changes over 0.1 eV. Lone atoms' binding, nearly all on metals, had a median error of 26% (0.53 eV; always guessing the measured median gives 15%), too strong in 21 of 26, with the right sign in 48 of 62 changes over 0.1 eV. Whether the flat cluster of six is the lower gave the observed wetting in 50 of 59 pairs, and wrongly said 'wets' in 9 and 'does not wet' in 0, while guessing that metals alone are wetted gets 50. No nitride, silica or passivated face was among these. A search of twice the effort from another seed, on 25 random pairs of this sort, ended over 0.1 eV lower for 8 of 129 structures and as much higher for 1 (by at most 1.2 eV, or 11% of that one's binding against free atoms). It found 6 forms that the first hadn't, and missed 3. With a denser mesh (and a metal one layer thicker) or a wider sheet, the binding per atom of 12 clusters of four against free atoms moved by at most 0.09 eV (2%). Heaped less flat moved by at most 0.11 eV (10% of its mean size), but for one case whose new search missed the lowest heap, by 2.0 eV.", "energies_eV": {"binding per atom, against lone adatoms": {"r²SCAN+rVV10": 0.25, "RPBE": 0.29, "PBEsol": 0.34}, "binding of the last atom, against a lone adatom": {"r²SCAN+rVV10": 0.23, "RPBE": 0.31, "PBEsol": 0.39}, "binding per atom, against free atoms": {"r²SCAN+rVV10": 2.84, "RPBE": 1.9, "PBEsol": 2.71}}, "agreement_on_the_sign": {"binding per atom, against lone adatoms": "all 3 methods agree"}, "forms_not_found": {"heaped": "The potentials' search gave no heaped structure, so DFT tried none."}, "structures_in_r²SCAN+rVV10": {"surface_cell_ang": [[11.67, 0.0], [0.0, 11.67]], "flat": {"shape": "planar", "raised_atoms": 0, "distances_between_neighbours_ang": [3.19, 3.19], "each_atom's_nearest_in_the_slab_ang": ["N 2.38", "N 2.40", "N 2.38"], "heights_over_the_clean_slab's_highest_atom_but_H_ang": [2.23, 2.25, 2.23], "largest_move_of_a_slab_atom_but_H_ang": 0.16, "bader_charge_e": -0.79, "atoms'_Hirshfeld_moments_muB": [0.0, 0.0, 0.0], "moment_of_the_cell_muB": 0.0, "work_function_eV": 3.52, "binding_within_the_cluster_lifted_off_and_frozen_eV": 2.83, "binding_of_that_frozen_cluster_to_the_slab_eV": 5.71, "distance_to_its_periodic_image_ang": 7.2, "atoms_from_its_middle_ang": ["In 0.27 2.40 0.00", "In -1.45 -0.29 0.01", "In 1.18 -2.11 -0.01"], "nearest_slab_atoms_ang": ["N 1.16 -2.10 -2.38", "N 0.26 2.38 -2.38", "N -1.50 -0.30 -2.39", "Zr 0.78 0.16 -2.27", "Zr 1.61 -4.36 -2.29", "Zr -0.20 4.65 -2.30", "Zr -2.02 1.96 -2.27", "Zr 2.53 2.85 -2.30", "Zr 3.44 -1.65 -2.30", "Zr -1.11 -2.59 -2.27", "Zr -3.79 -0.76 -2.29"]}}, "lone_adatom": {"binding_against_the_free_atom_eV": {"r²SCAN+rVV10": 2.6, "RPBE": 1.61, "PBEsol": 2.36}, "in_r²SCAN+rVV10": {"each_atom's_nearest_in_the_slab_ang": ["N 2.32"], "heights_over_the_clean_slab's_highest_atom_but_H_ang": [2.15], "largest_move_of_a_slab_atom_but_H_ang": 0.17, "bader_charge_e": -0.47, "atoms'_Hirshfeld_moments_muB": [0.0], "moment_of_the_cell_muB": 0.0, "work_function_eV": 3.06}}, "free_atom's_unpaired_electrons": {"r²SCAN+rVV10": 1.0, "RPBE": 1.0, "PBEsol": 1.0}, "clean_slab_in_r²SCAN+rVV10": {"work_function_eV": 2.29}, "other_runs": "Those of the lone adatom, the clean slab and the other references are in this pair's record of two atoms, and each smaller cluster's in its own.", "run_times": ["relaxations with a learned potential, and not DFT, 3 runs (107 atoms): 1 to 10 s each on one shared H100.", "search for a cluster's structures on the learned potential PET-MAD-S v1.6.0 (107 atoms): 637 s on 8 vCPUs (AMD EPYC).", "search for a cluster's structures on the learned potential PET-OMat-S v1.0.0 (107 atoms): 328 s on 8 vCPUs (AMD EPYC).", "r²SCAN+rVV10 points of a first look at a cluster, in the DFT code, 2 runs (107 atoms): 106 to 142 s each on 8 vCPUs (AMD EPYC).", "r²SCAN+rVV10 points of a first look at a cluster (first steps chosen on PET-OMat-S v1.0.0, corrected to them), in the DFT code, 3 runs (107 atoms): 127 to 152 s each on 8 vCPUs (AMD EPYC, AMD EPYC 9755).", "r²SCAN+rVV10 points of a first look at a cluster (first steps chosen on PET-MAD-S v1.6.0, corrected to them), in the DFT code, 2 runs (107 atoms): 145 to 162 s each on 8 vCPUs (AMD EPYC, AMD EPYC 9755).", "r²SCAN+rVV10 points that relax a cluster (first steps chosen on PET-OMat-S v1.0.0, corrected to them), in the DFT code (107 atoms): 592 s on 8 vCPUs (Intel Xeon).", "r²SCAN+rVV10 points that relax a cluster, with the search for lower states (first steps chosen on PET-MAD-S v1.6.0, corrected to them), in the DFT code (107 atoms): 1,062 s on 32 vCPUs (AMD EPYC).", "r²SCAN+rVV10 points that relax a cluster, with the search for lower states, in the DFT code (107 atoms): 1,215 s on 32 vCPUs (Intel Xeon).", "RPBE points that relax a cluster, with the search for lower states (first steps chosen on PET-MAD-S v1.6.0, corrected to them), in the DFT code (107 atoms): 285 s on 32 vCPUs (AMD EPYC).", "PBEsol points that relax a cluster, with the search for lower states (first steps chosen on PET-MAD-S v1.6.0, corrected to them), in the DFT code (107 atoms): 275 s on 32 vCPUs (AMD EPYC).", "r²SCAN+rVV10 single points of a cluster lifted off its slab, with the search for lower states, in the DFT code (3 atoms): 121 s on 8 vCPUs (AMD EPYC)."]}